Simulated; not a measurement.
{"material": "amorphous Si₆₈Al₂₆Sc₆ oxynitride with 35% N", "family": "silicate, aluminate and oxynitride glasses", "design": {"Al": 26, "Mg": 0, "Sr": 0, "La": 0, "Y": 0, "Sc": 6, "Ta": 0, "Ti": 0, "nitrogen": 35}, "nominal_atomic_percent": {"Si": 26.5, "Al": 10.13, "Sc": 2.34, "O": 39.67, "N": 21.36}, "method": "One small cell of this glass, which a learned potential quenched from the melt. r²SCAN in the DFT code relaxed the atoms without spin, in a cell whose volume the potential had set, and HSE06 was run on the result. A gap lies between a cell's highest filled and lowest empty levels at Γ, so tail and defect states count. The formation energy is from the elements' crystals and O₂ and N₂ molecules, with no correction. The quench is many orders of magnitude faster than any real melt's, and the glass has no hydrogen or pores, so a deposited film may be denser or lighter. This composition may crystallise, unmix or lose nitrogen when it is really melted.", "check_against_measurements": "None of these values has been checked against measurements.", "atoms_in_the_cell": {"Al": 8, "N": 16, "O": 31, "Sc": 2, "Si": 20}, "shows_crystalline_order": false, "formation_energy_ev_per_atom": -2.302, "r2scan_gap_ev": 2.78, "hse06_gap_ev": 4.024, "relaxation": {"converged": true, "steps": 9, "energy_change_ev": -0.107, "largest_force_left_ev_per_angstrom": 0.035}, "structure_from_the_learned_potential": {"cubic_cell_side_angstrom": 9.84, "positions_angstrom": {"Al": [[8.291, 2.193, 8.879], [6.73, 9.3, 5.267], [2.401, 1.414, 4.897], [4.627, 0.764, 3.071], [9.33, 4.907, 0.482], [0.673, 2.847, 7.719], [3.69, 1.073, 8.232], [5.897, 1.384, 0.621]], "N": [[6.292, 4.32, 2.676], [1.5, 9.119, 9.812], [8.132, 5.905, 7.42], [1.069, 2.49, 4.083], [8.247, 8.888, 3.143], [2.158, 2.872, 6.5], [7.999, 8.105, 5.66], [7.188, 8.006, 8.32], [9.607, 3.738, 6.358], [7.359, 2.953, 7.367], [3.238, 7.096, 4.287], [6.613, 2.99, 0.053], [7.532, 5.579, 0.277], [4.672, 4.675, 0.771], [5.034, 0.164, 9.21], [4.621, 2.655, 7.576]], "O": [[2.213, 9.616, 4.305], [3.115, 4.892, 8.301], [2.687, 1.677, 9.531], [4.18, 1.642, 4.604], [2.894, 6.821, 0.23], [0.497, 7.577, 4.515], [1.575, 5.117, 4.878], [9.572, 3.485, 9.135], [5.738, 6.381, 4.413], [7.472, 0.682, 9.288], [1.121, 1.459, 1.707], [5.018, 7.54, 2.155], [3.522, 4.492, 3.296], [5.228, 9.046, 4.248], [3.453, 0.067, 1.779], [0.073, 1.188, 8.143], [8.597, 1.809, 2.521], [6.237, 0.275, 6.795], [6.269, 0.563, 2.136], [0.356, 6.419, 0.335], [1.638, 7.868, 2.257], [7.087, 4.291, 5.24], [0.005, 3.967, 1.896], [7.066, 1.078, 4.497], [5.127, 6.868, 9.177], [0.071, 8.354, 7.612], [4.603, 2.3, 2.0], [2.391, 0.128, 7.387], [4.0, 4.778, 5.824], [5.814, 4.982, 8.094], [8.253, 6.162, 3.702]], "Sc": [[4.343, 8.363, 0.568], [5.972, 2.264, 5.732]], "Si": [[2.185, 0.665, 0.849], [8.1, 4.376, 6.618], [6.495, 9.558, 8.351], [4.808, 7.528, 3.734], [3.464, 3.855, 7.063], [8.465, 7.611, 7.193], [8.74, 7.703, 4.175], [3.126, 5.421, 4.58], [3.98, 5.681, 9.454], [1.427, 7.518, 0.708], [0.986, 9.592, 8.18], [4.603, 3.904, 2.289], [1.021, 3.65, 5.296], [0.246, 2.524, 2.574], [6.829, 6.291, 8.665], [6.89, 5.322, 3.938], [1.866, 8.102, 3.869], [7.709, 0.563, 3.012], [6.455, 4.515, 0.954], [6.015, 3.392, 8.308]]}}, "structure_relaxed_by_dft": {"cubic_cell_side_angstrom": 9.84, "positions_angstrom": {"Al": [[8.285, 2.205, 8.899], [6.754, 9.285, 5.255], [2.398, 1.413, 4.921], [4.612, 0.771, 3.091], [9.322, 4.924, 0.492], [0.653, 2.869, 7.712], [3.695, 1.058, 8.235], [5.878, 1.377, 0.624]], "N": [[6.282, 4.324, 2.677], [1.55, 9.119, 9.783], [8.089, 5.896, 7.431], [1.074, 2.486, 4.082], [8.231, 8.866, 3.142], [2.138, 2.887, 6.498], [8.007, 8.081, 5.665], [7.2, 8.008, 8.331], [9.602, 3.771, 6.351], [7.348, 2.962, 7.38], [3.242, 7.099, 4.263], [6.615, 2.985, 0.065], [7.527, 5.585, 0.294], [4.682, 4.7, 0.783], [5.044, 0.145, 9.209], [4.621, 2.646, 7.559]], "O": [[2.216, 9.629, 4.278], [3.099, 4.87, 8.303], [2.722, 1.688, 9.538], [4.188, 1.654, 4.629], [2.9, 6.795, 0.232], [0.504, 7.583, 4.494], [1.567, 5.119, 4.872], [9.554, 3.493, 9.135], [5.754, 6.384, 4.403], [7.483, 0.687, 9.292], [1.106, 1.461, 1.671], [5.027, 7.564, 2.155], [3.516, 4.491, 3.304], [5.227, 9.037, 4.268], [3.46, 0.076, 1.782], [0.099, 1.191, 8.131], [8.596, 1.801, 2.515], [6.273, 0.267, 6.802], [6.258, 0.577, 2.149], [0.358, 6.427, 0.309], [1.657, 7.889, 2.233], [7.075, 4.275, 5.243], [9.829, 3.968, 1.907], [7.083, 1.07, 4.503], [5.122, 6.88, 9.167], [0.072, 8.356, 7.612], [4.564, 2.309, 2.009], [2.401, 0.136, 7.344], [3.979, 4.777, 5.818], [5.772, 4.976, 8.131], [8.27, 6.13, 3.726]], "Sc": [[4.311, 8.344, 0.589], [6.02, 2.236, 5.746]], "Si": [[2.198, 0.671, 0.846], [8.088, 4.381, 6.621], [6.509, 9.554, 8.366], [4.822, 7.53, 3.736], [3.461, 3.848, 7.056], [8.463, 7.594, 7.201], [8.743, 7.688, 4.173], [3.113, 5.43, 4.572], [3.987, 5.675, 9.438], [1.438, 7.515, 0.679], [1.002, 9.587, 8.156], [4.593, 3.913, 2.294], [1.014, 3.661, 5.29], [0.249, 2.513, 2.567], [6.819, 6.308, 8.688], [6.895, 5.31, 3.938], [1.872, 8.111, 3.847], [7.716, 0.546, 3.008], [6.445, 4.525, 0.963], [5.999, 3.39, 8.325]]}}, "run_times": ["a learned potential's quench at 7 K/ps in LAMMPS, 4 melts to a run, 4 runs (398 to 403 atoms): 3,384 to 3,485 s each on 4 vCPUs (AMD EPYC).", "a learned potential's quench of 6 small cells in LAMMPS (82 atoms): 400 s on 4 vCPUs (AMD EPYC).", "r²SCAN relaxation, 6 runs (77 to 82 atoms): 23 to 43 s each on 16 vCPUs (Intel Xeon).", "r²SCAN single point, 6 runs (77 to 82 atoms): 6 to 11 s each on 16 vCPUs (Intel Xeon).", "HSE06 single point, 6 runs (77 to 82 atoms): 17 to 23 s each on 16 vCPUs (Intel Xeon)."]}